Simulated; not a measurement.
{"formula": "Zr4RhZn", "space_group": "P4/mmm", "property": "phonon spectrum", "method": {"name": "harmonic phonons by finite displacements in r²SCAN", "program": "The DFT code for the forces and phonopy 4.13 for the interpolation, with our own scripts for the force constants and sums", "known_error": "In our tests on crystals that r²SCAN makes metals without moments, the entropy at 298 K was typically 2% from the measured one and at worst 13% too low (13 crystals), the highest optical frequency at Γ, without any longitudinal shift, typically 4% and at worst 14% (14), and the zone's boundary wasn't tested."}, "notes": ["The force constants are from frozen waves at 12 distinct wavevectors, on a superlattice that is at least 13 Å across.", "The electrons are smeared by 0.15 eV, which weakens any anomaly that comes from the Fermi surface.", "The sums over the modes are given whether or not the crystal survives to each temperature, and leave out anharmonicity, thermal expansion and the electrons' part.", "The k-points can move a metal's low modes far: in our tests a denser mesh raised one by half in one metal, and made a large imaginary one real in another.", "An instability that the Fermi surface causes between the calculated wavevectors could be missed, as could a weak one to a uniform strain.", "The Debye temperature is that of a Debye spectrum with the same mean frequency, and can lie far from the usual one, which rests on the sound waves.", "The dispersion's lines are in the reciprocal axes of the conventional cell, and run from Γ up to the wave that doubles the primitive cell. A point with * is interpolated, which is least sure for the lowest branches, and can make a real mode imaginary."], "values": {"has_imaginary_modes": false, "highest_frequency_cm-1": 232, "optical_frequencies_at_gamma_cm-1": [78, 78, 95, 95, 104, 137, 137, 140, 145, 160, 160, 181, 181, 204, 229], "frequencies_at_zone_boundary_cm-1": {"Z": [42, 42, 49, 49, 60, 76, 110, 110, 130, 130, 134, 158, 166, 166, 179, 179, 206, 227], "R": [60, 70, 85, 99, 109, 113, 116, 119, 126, 127, 133, 142, 172, 184, 187, 211, 222, 225], "X": [64, 78, 87, 89, 90, 108, 119, 126, 127, 131, 142, 147, 162, 185, 202, 206, 206, 232], "A": [76, 76, 93, 96, 96, 140, 142, 150, 171, 171, 185, 187, 190, 190, 199, 199, 210, 210], "M": [78, 78, 89, 96, 96, 136, 153, 155, 174, 174, 179, 186, 187, 187, 199, 199, 212, 212]}, "dispersion_cm-1": {"(ζ, 0, 0)": {"ζ = 0": [0, 0, 0, 78, 78, 95, 95, 104, 137, 137, 140, 145, 160, 160, 181, 181, 204, 229], "ζ = 1/8*": [31, 36, 60, 71, 81, 83, 97, 125, 127, 134, 138, 157, 160, 174, 177, 182, 204, 227], "ζ = 1/4": [60, 64, 64, 73, 88, 98, 101, 118, 136, 139, 147, 157, 166, 168, 185, 198, 206, 221], "ζ = 3/8*": [62, 66, 82, 97, 98, 100, 107, 110, 132, 136, 151, 159, 164, 171, 192, 210, 211, 222], "ζ = 1/2": [64, 78, 87, 89, 90, 108, 119, 126, 127, 131, 142, 147, 162, 185, 202, 206, 206, 232]}, "(ζ, ζ, 0)": {"ζ = 0": [0, 0, 0, 78, 78, 95, 95, 104, 137, 137, 140, 145, 160, 160, 181, 181, 204, 229], "ζ = 1/8*": [40, 50, 62, 75, 88, 96, 98, 121, 124, 135, 145, 161, 170, 173, 176, 186, 203, 224], "ζ = 1/4": [66, 72, 73, 97, 99, 104, 105, 136, 137, 160, 160, 164, 178, 183, 195, 197, 198, 208], "ζ = 3/8*": [74, 80, 92, 99, 102, 110, 136, 151, 158, 167, 179, 186, 188, 193, 193, 200, 202, 205], "ζ = 1/2": [78, 78, 89, 96, 96, 136, 153, 155, 174, 174, 179, 186, 187, 187, 199, 199, 212, 212]}, "(0, 0, ζ)": {"ζ = 0": [0, 0, 0, 78, 78, 95, 95, 104, 137, 137, 140, 145, 160, 160, 181, 181, 204, 229], "ζ = 1/8*": [12, 12, 17, 74, 74, 98, 98, 102, 136, 136, 137, 149, 161, 161, 181, 181, 204, 229], "ζ = 1/4*": [23, 23, 34, 66, 66, 95, 104, 104, 134, 134, 135, 154, 163, 163, 180, 180, 205, 228], "ζ = 3/8*": [35, 35, 50, 57, 57, 84, 108, 108, 131, 131, 134, 157, 165, 165, 180, 180, 206, 228], "ζ = 1/2": [42, 42, 49, 49, 60, 76, 110, 110, 130, 130, 134, 158, 166, 166, 179, 179, 206, 227]}}, "density_of_states": {"bin_width_cm-1": 20, "percent_of_modes": [0, 1, 2, 12, 13, 11, 11, 11, 12, 13, 13, 2]}, "mean_frequency_cm-1": 140, "mean_frequency_by_element_cm-1": {"Zr": 155, "Rh": 91, "Zn": 130}, "debye_temperature_of_the_mean_frequency_K": 268, "widest_gap_cm-1": 0, "zero_point_energy_meV_per_atom": 26.0, "vibrational_free_energy_meV_per_atom": {"50 K": 25, "100 K": 21, "200 K": -1, "298 K": -34, "600 K": -180, "1000 K": -433}, "vibrational_entropy_J_per_K_mol_atoms": {"50 K": 4.1, "100 K": 13.4, "200 K": 27.7, "298 K": 37.1, "600 K": 54.1, "1000 K": 66.8}, "isochoric_heat_capacity_J_per_K_mol_atoms": {"50 K": 8.8, "100 K": 17.8, "200 K": 22.8, "298 K": 23.9, "600 K": 24.7, "1000 K": 24.8}, "isochoric_specific_heat_at_298_K_J_per_g_K": 0.269, "mean_on_site_force_constant_N_per_m": {"Zr": 140, "Rh": 54, "Zn": 73}, "rms_displacement_along_one_axis_at_298_K_Å": {"Zr": 0.076, "Rh": 0.103, "Zn": 0.101}, "rms_displacement_along_one_axis_at_0_K_Å": {"Zr": 0.037, "Rh": 0.044, "Zn": 0.048}, "rms_displacement_by_axis_at_298_K_Å": {"Zr": {"c": 0.078, "perpendicular to c": 0.075}, "Rh": {"c": 0.096, "perpendicular to c": 0.107}, "Zn": {"c": 0.104, "perpendicular to c": 0.1}}}, "structure": {"cell": {"a": 3.311, "c": 10.842}, "sites": [["Zr", "2g", 0, 0, 0.3397], ["Zr", "2h", 0.5, 0.5, 0.1501], ["Rh", "1a", 0, 0, 0], ["Zn", "1d", 0.5, 0.5, 0.5]], "relaxed_in": "r²SCAN", "starting_structure": "a guess, made by putting other elements into another crystal's structure, and relaxing or resizing it with learned potentials"}, "ground_state": {"method": "r²SCAN", "program": "dft", "energy_above_hull_meV_per_atom": 0, "magnetic_order": "none"}, "notes_on_the_results": {"notes": ["The zone's boundary is listed only where a wave doubles the cell. The softest mode there has 80% of its kinetic energy on Zr and 20% on Zn, and moves the atoms mostly perpendicular to c.", "The spectrum has no gap wider than 6 cm⁻¹."]}, "run_times": {"this_property": ["r²SCAN single point (6 atoms, 1,024 k-points): 28 s on 4 vCPUs (Intel Xeon).", "r²SCAN single point, 40 runs: from 26 s (6 atoms, 1,024 k-points) to 4.2 min (24 atoms, 256 k-points) on 16 vCPUs, summing to 78 min.", "phonopy, phonon spectrum and thermal properties from given force constants (6 atoms): 2 s on 4 vCPUs (AMD EPYC).", "phonopy, phonon density of states from given force constants (6 atoms): 2 s on 4 vCPUs (AMD EPYC).", "phonopy, phonon dispersion from given force constants (6 atoms): 2 s on 4 vCPUs (AMD EPYC).", "Together these used 21 vCPU-hours."]}}